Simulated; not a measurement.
{"formula": "BaCa6V4O17", "space_group": "R-3m", "property": "Bader charges", "method": {"name": "r²SCAN, with Bader's analysis of the density", "program": "our DFT code", "known_error": "In our tests on over 100 crystals, our DFT code's and VASP's mean charges of an element differed by 0.01 e in the median, and by about 0.3 e at most, in perchlorates, where our DFT code's match a calculation with all the electrons."}, "notes": ["Sites are numbered by element in the order of the structure's list, and are given only where an element's atoms differ by 0.05 e or more.", "A Bader charge is not an oxidation state: in a salt it's usually smaller, and in an alloy it also counts how the atoms share the space.", "Our own script averages the atoms' charges, and gives any maximum of the density on a bond between two like atoms of a non-metal or metalloid to those atoms.", "The remaining notes are on the crystal's structure and ground state.", "In our tests on thirteen oxides of pentavalent V, the gap in r²SCAN was from 13% narrower than the measured one to 30% wider, and more often wider."], "values": {"mean_charges_e": {"Ba": 1.7, "Ca": 1.62, "V": 2.23, "O": -1.2}, "charges_of_unlike_sites_e": {"O1": -1.47, "O2": -1.22, "O3": -1.26, "O4": -1.15, "O5": -1.17}, "mean_basin_volumes_Å3": {"Ba": 25.5, "Ca": 11.9, "V": 7.4, "O": 15.9}}, "structure": {"cell": {"a": 7.245, "c": 26.159}, "sites": [["Ba", "3a", 0, 0, 0], ["Ca", "18h", 0.1528, 0.8472, 0.4373], ["V", "6c", 0, 0, 0.1353], ["V", "6c", 0, 0, 0.3173], ["O", "3b", 0, 0, 0.5], ["O", "6c", 0, 0, 0.2009], ["O", "6c", 0, 0, 0.3842], ["O", "18h", 0.1256, 0.8744, 0.7074], ["O", "18h", 0.1287, 0.8713, 0.1159]], "relaxed_in": "r²SCAN", "starting_structure": "a guess, made by putting other elements into another crystal's structure, and relaxing or resizing it with learned potentials"}, "ground_state": {"method": "r²SCAN", "program": "our DFT code", "energy_above_hull_meV_per_atom": 0, "magnetic_order": "none"}, "run_times": {"this_property": ["Our DFT code, r²SCAN single point with Bader charges (28 atoms, 108 k-points): 56 s on 4 vCPUs (AMD EPYC)."]}}